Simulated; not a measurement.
{"material": "Pm-3m LaAlO₃(110) on F-43m ZnS(110)", "family": "junctions of semiconductors and insulators", "design": {"substrate": "ZnS", "film": "LaAlO3 Pm-3m", "fit": 1}, "method": "One abrupt interface between two stoichiometric slabs in vacuum, at 0 K, with the film strained to the substrate. Indices are on the axes of each space group's standard setting. Each crystal was relaxed beforehand in r²SCAN+rVV10 in VASP. The learned potential PET-MAD ranked its faces and endings, and with D3 chose the arrangement, and but for magnetic metals and some other magnets set the film's thinning and inner displacements and each slab's far face, which DFT holds as they are. r²SCAN+rVV10 in our DFT code (PAW, 480 eV, dipole correction) relaxed up to 6 Å on each side of the interface, and the same atoms of each slab alone, for up to three pairs of endings. The values are those of the pair with the highest work of separation less the cost of its two cuts, which is the potential's less what the bare slabs gain in DFT. Band edges are those of the unstrained bulk crystals in HSE06, plus any spin–orbit shift from r²SCAN in VASP, lined up by the atoms' potentials in each slab's middle, and followed to the interface along any field there.", "check_against_measurements": {"summary": "The valence offsets were compared with published measurements on 103 pairs, whatever face was measured, and the conduction offsets on 40, many of them derived from measured gaps. They were 0.91 and 0.93 eV off (root mean square). Half of the valence offsets were within 0.38 eV, but 19 missed by over 1 eV, and the worst by 3.9 eV. Sorted afterwards, those with a face that is said to be made neutral by a partly filled plane, or with a warning of a field, did no better than predicting no change, and those with a gap of over 6 eV were about 1.2 eV off. The work and the dipole are unchecked. About a fifth of the library was added after this comparison: most of its magnets, ordered alloys and semimetals, every crystal of over 24 atoms, and those with Pr, Nd or a noble gas.", "properties": {"valence offset": {"bar": "missed, with a mean error in a change of 0.92 eV, against a bar of 0.35 and 1.76 for predicting no change", "least_change_taken_as_resolved": "0.95 eV"}, "conduction offset": {"bar": "missed, with a mean error in a change of 0.70 eV, against a bar of 0.35 and 1.42 for predicting no change", "least_change_taken_as_resolved": "0.95 eV"}}}, "known_limit": "Our DFT code often warns that a k-mesh, which is shifted off Γ, lacks the crystal's symmetry. For 107 bulk crystals with that warning, the HSE06 gaps were within 0.1 eV of VASP's. Its effect on the slabs is untested.", "warnings": ["Nothing tests how far the two crystals would react in time, or whether this interface could be grown. Other faces, endings or oxygen contents can give very different values."], "caution": "Some of these results are doubtful; see the notes after them.", "substrate": {"formula": "ZnS", "space_group": "F-43m", "lattice_lengths_A": [5.37, 5.37, 5.37], "face": "(110)", "cells_in_the_ending": 1, "outer_planes_before_relaxing": "ZnS, ZnS at 1.9 Å", "on_the_relaxed_bare_face": "each element's outermost atom lies at a depth of 0.0 Å for S and 0.6 Å for Zn", "hse06_gap_eV": 3.4, "r2scan_rvv10_gap_without_spin_orbit_coupling_eV": 2.7, "spin_orbit_coupling_included": true, "bare_ionisation_energy_eV": 6.79, "bare_electron_affinity_eV": 3.39}, "film": {"formula": "LaAlO3", "space_group": "Pm-3m", "lattice_lengths_A": [3.775, 3.775, 3.775], "face": "(110)", "cells_in_the_ending": 1, "outer_planes_before_relaxing": "O, LaAlO at 1.3 Å, O₂ at 2.7 Å (the cut goes through a plane of O₂, and leaves it partly filled, with O)", "on_the_relaxed_bare_face": "each element's outermost atom lies at a depth of 0.0 Å for O, 0.9 Å for La and 1.1 Å for Al", "note": "The lattice lengths are the unstrained crystal's, and the bare levels the strained film's.", "hse06_gap_eV": 4.87, "r2scan_rvv10_gap_without_spin_orbit_coupling_eV": 4.0, "spin_orbit_coupling_included": true, "bare_ionisation_energy_eV": 7.36, "bare_electron_affinity_eV": 2.49}, "fit": "1 cell of LaAlO₃(110) on 1 of ZnS(110), with [001] along [1-10], in 20.4 Å² and 55 atoms; the film is strained by +0.6% and +0.6% in the plane and −0.1% along its normal", "values": {"valence_offset_eV": -2.05, "conduction_offset_eV": -0.59, "work_of_separation_J_per_m2": 1.38, "shortest_distance_across_A": 1.99, "interface_dipole_eV": -1.49, "alignment": "staggered (type II), with the lower conduction edge in LaAlO₃ and the higher valence edge in ZnS"}, "standard_errors": {}, "definitions": {"valence_offset_eV": "The film's valence edge less the substrate's.", "conduction_offset_eV": "The film's conduction edge less the substrate's.", "work_of_separation_J_per_m2": "The energy to part the interface into two relaxed slabs, with the film still strained.", "shortest_distance_across_A": "The shortest distance between an atom of the substrate and one of the film.", "interface_dipole_eV": "How far joining raises the film's levels against the substrate's, from where a common vacuum level puts them."}, "search": ["the learned potential PET-MAD, with D3's dispersion, relaxed 32 placings, and has a work of separation of 1.43 J/m² for this one", "ZnS ends, before relaxing and in one cell of its face, in ZnS, ZnS at 1.9 Å", "LaAlO₃ ends, before relaxing and in one cell of its face, in O, LaAlO at 1.3 Å, O₂ at 2.7 Å (the cut goes through a plane of O₂, and leaves it partly filled, with O)"], "other_endings": [], "bonding": "shortest distance across 1.99 Å (O–Zn, the film's atom first); contacts within 1.17 times their covalent radii and 0.7 Å of both atoms' shortest: O–Zn 4.9 per nm² at 1.99 Å, La–S 4.9 per nm² at 3.03 Å", "structure": {"cell_A": [[3.798, 0.0, 0.0], [0.0, 5.37, 0.0], [0.0, 0.0, 50.4]], "symbols": "Zn S Zn S Zn S Zn S Zn S Zn S Zn S Zn S Zn S Zn S O La Al O O O La Al O O O La Al O O O La Al O O O La Al O O O La Al O O O La Al O O", "substrate_atoms": 20, "positions_from_the_learned_potential_A": [[1.9, 3.07, 7.3], [3.8, 4.12, 6.74], [0.0, 5.37, 8.68], [1.9, 1.34, 8.78], [1.9, 2.7, 10.69], [0.0, 4.05, 10.64], [3.8, 5.37, 12.56], [1.9, 1.34, 12.56], [1.9, 2.69, 14.46], [3.8, 4.03, 14.46], [0.0, 0.0, 16.36], [1.9, 1.34, 16.36], [1.9, 2.69, 18.25], [0.0, 4.03, 18.25], [3.8, 0.01, 20.15], [1.9, 1.34, 20.15], [1.9, 2.66, 22.08], [0.0, 4.01, 22.02], [0.0, 5.36, 23.87], [1.9, 1.4, 23.99], [0.0, 3.9, 43.66], [1.9, 2.95, 42.71], [0.0, 0.03, 42.59], [1.9, 0.31, 42.75], [0.0, 1.6, 41.48], [0.0, 4.33, 41.13], [1.9, 0.22, 39.97], [0.0, 2.87, 39.99], [1.9, 2.85, 39.99], [0.0, 4.14, 38.58], [0.0, 1.47, 38.71], [1.9, 2.87, 37.33], [0.0, 0.19, 37.33], [1.9, 0.19, 37.33], [0.0, 1.53, 35.99], [0.0, 4.21, 35.99], [1.9, 0.19, 34.66], [0.0, 2.87, 34.66], [1.9, 2.87, 34.66], [0.0, 4.21, 33.33], [0.0, 1.53, 33.33], [1.9, 2.87, 32.0], [0.0, 0.19, 32.0], [1.9, 0.19, 32.0], [0.0, 1.46, 30.58], [0.0, 4.14, 30.74], [1.9, 0.18, 29.39], [0.0, 2.88, 29.31], [1.9, 2.85, 29.34], [0.0, 4.35, 28.19], [0.0, 1.76, 27.72], [1.9, 3.03, 26.54], [0.0, 0.15, 26.84], [1.9, 0.24, 26.86], [0.0, 4.25, 25.53]], "relaxed_positions_A": [[1.9, 3.07, 7.3], [3.8, 4.12, 6.74], [0.0, 5.37, 8.68], [1.9, 1.34, 8.78], [1.9, 2.7, 10.69], [0.0, 4.05, 10.64], [3.8, 5.37, 12.56], [1.9, 1.34, 12.56], [1.9, 2.69, 14.46], [3.8, 4.03, 14.46], [0.0, 0.0, 16.36], [1.9, 1.34, 16.36], [1.9, 2.69, 18.25], [0.0, 4.03, 18.25], [3.8, 0.0, 20.14], [1.9, 1.34, 20.15], [1.9, 2.66, 22.08], [0.0, 4.01, 22.03], [0.0, 5.36, 23.88], [1.9, 1.39, 24.01], [0.0, 3.92, 43.69], [1.9, 2.96, 42.74], [0.0, 0.05, 42.61], [1.9, 0.33, 42.77], [0.0, 1.61, 41.51], [0.0, 4.35, 41.16], [1.9, 0.24, 40.0], [0.0, 2.89, 40.02], [1.9, 2.86, 40.02], [0.0, 4.16, 38.61], [0.0, 1.49, 38.74], [1.9, 2.89, 37.35], [0.0, 0.2, 37.35], [1.9, 0.2, 37.35], [0.0, 1.55, 36.02], [0.0, 4.23, 36.02], [1.9, 0.2, 34.69], [0.0, 2.89, 34.69], [1.9, 2.89, 34.69], [0.0, 4.23, 33.35], [0.0, 1.55, 33.35], [1.9, 2.89, 32.02], [0.0, 0.2, 32.02], [1.9, 0.2, 32.02], [0.0, 1.48, 30.59], [0.0, 4.15, 30.76], [1.9, 0.21, 29.39], [0.0, 2.9, 29.33], [1.9, 2.86, 29.35], [0.0, 4.37, 28.21], [0.0, 1.78, 27.73], [1.9, 3.04, 26.55], [0.0, 0.16, 26.85], [1.9, 0.25, 26.87], [0.0, 4.26, 25.54]], "largest_force_eV_per_A": 0.045}, "notes_on_the_results": {"warnings": ["LaAlO₃'s bare levels, and so the dipole, are those of its partly filled plane, and may be far from a real surface's. So may the line-up, where the crystals hardly bond."]}, "run_times": ["structure search with the learned potential PET-MAD and D3 (55 atoms): 108 s on 16 vCPUs (Intel Xeon).", "r²SCAN+rVV10 potentials and edges of a bulk crystal in our DFT code, 2 runs (2 to 5 atoms): 4 s each on 16 vCPUs (AMD EPYC).", "HSE06 band edges of a bulk crystal in our DFT code, 2 runs (2 to 5 atoms): 5 to 9 s each on 16 vCPUs (AMD EPYC, Intel Xeon).", "r²SCAN+rVV10 relaxation of a slab in our DFT code, 3 runs (20 to 55 atoms): 14 to 71 s each on 16 vCPUs (AMD EPYC).", "r²SCAN+rVV10 single point of a slab in our DFT code, 3 runs (20 to 55 atoms): 12 to 48 s each on 16 vCPUs (AMD EPYC)."]}